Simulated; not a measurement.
{"property": "local vibrational modes of a defect", "host": "zinc-blende GaAs", "formula": "GaAs", "defect": "Be on a site of Ga paired with a vacancy of As", "symbol": "Be_Ga–v_As", "charge": "+2", "space_group_of_the_host": "F-43m", "series": ["Local modes of Be on a site of Ga paired with another defect, in zinc-blende GaAs", "Local modes of Be_Ga–v_As in zinc-blende GaAs, by charge", "Local modes of Be_Ga–v_As(+2) across hosts"], "method": "Every value is calculated by DFT, and not measured, in the plane-wave PAW program VASP 6.6.1, and is in the meta-GGA r²SCAN unless it's under another method's name. The cell has 64 sites, on the lattice of r²SCAN in our DFT code, with a shifted 2×2×2 k-mesh, a cutoff of 500 eV and the PAW files As_GW, Be and Ga_d_GW. Its charge has a uniform background, and its forces no correction for that. Each run began with a rough one in PBEsol, from neutral atoms, whose mismatch in charge can set off a BRMIX warning there. The form and spin that it starts from were the lowest at this charge in HSE06, in a search of many sites, shapes and spins in our DFT code, on an earlier build, in which this charge is stable for some Fermi levels. That leaves out states whose carrier spreads into the host's bands. Such a search misses a lower form in about 4% of cases. r²SCAN relaxed that start, and moved the light atom (Be#1) by ±0.02 Å along three axes. The other force constants began as the perfect supercell's in r²SCAN, with guessed springs for new bonds. Those that a local mode needs were then calculated, by further moves along it, until at least 95% of it lay along calculated moves. That analysis is by our own code. To compare methods, r²SCAN, the screened hybrid HSE06 and the GGAs PBEsol and RPBE were each set to relax the defect in a cell of 64 sites with one k-point, and to move it there along the highest of those modes, up to three (only the highest of a degenerate set), allowing for a small change in their shape. All keep that one lattice. Each method's own would change its values. There is no dispersion term, spin–orbit coupling, temperature or zero-point expansion of the lattice.", "lab_check": "For modes of heavier atoms, r²SCAN passed a check against 45 measured lines in semiconductors, with none in an oxide. It found no mode for one. Its harmonic values of the rest were 2.0% off on average and 9% at worst, and its changes between defects in one host were 8% off, with the right sign in 269 of the 270 that were over 3%. HSE06 was about 2% off, and PBEsol and RPBE 3 to 4% too low. Over both H and heavier atoms, 45 isotope shifts were 4.6% off. Most of the measured lines were read in abstracts, reviews and tables, and no mode in a gap of the host's bands was among them.", "known_error": "No larger cell was tried in this host. In silicon, a cell of this size with this k-mesh mostly gave wavenumbers up to 3% lower than one of 216 sites, and another structure for H beside Pt or Ag. Harder PAW files at 950 eV changed 115 defects' modes by 0.5% on average and 7% at most. Moving every atom changed three defects' by at most 0.2%. A mode near a band's edge can count as local in one cell and not in another, and one can be missed if it's weakly localised, above all in a gap, or if it lies mostly on a displaced neighbour. Under 1,000 cm⁻¹ HSE06's values, which come from its forces, are now and then rough. ", "definitions": "A local mode here lies outside the perfect crystal's phonon bands (over 1% above their top, or in a gap and 2.5% clear of them), and has at least 30% of its kinetic energy on the light atoms and their neighbours. The defect's other atoms may have modes of their own, which are given apart, and only where they were calculated and lie over 2% above the bands. The point group is that of the atoms within about 3 Å of the defect, to 0.05 Å. Modes that it makes degenerate are given as one, at their mean, since the cell's shape and its k-points can split them, and can lower the point group too. Wavenumbers are harmonic unless they're called anharmonic, and are for each element's commonest isotope. Whether a mode shows in infrared absorption or Raman scattering isn't calculated. A light atom's force constants and own wavenumbers are with every other atom held, along its three principal axes, and aren't lines of a spectrum. Its quartiles are those of the wavenumbers among which its kinetic energy along that axis is shared once all atoms move. Inside the host's bands these are rough, since they rest mostly on the perfect crystal's force constants, and are no sharp lines. A small v is a vacancy.", "structure_in_r²SCAN": {"shape": "One Be lies 0.54 Å from a 4-fold site of Ga, with 3 As at 2.21 Å. A 4-fold site of As is empty, 3.00 Å from the Be.", "point_group": "C3v", "atoms_Å": {"Be#1": "0.000 0.000 0.000", "As#2": "1.035 -1.036 -1.652", "As#3": "1.036 1.652 1.036", "As#4": "-1.652 -1.036 1.036"}, "largest_force_left_eV/Å": 0.006}, "electrons_in_r²SCAN": {"net_spin_μB": 0, "least_gap_within_one_spin_at_the_k_point_eV": 1.21, "energies_of_other_net_spins_above_it_unrelaxed_with_64_sites_and_one_k_point_eV": {"2 μB": 1.12}}, "top_of_the_host's_phonon_bands_in_r²SCAN": "285 cm⁻¹, from the force constants of a perfect cell of 216 sites. Those lack the long-range field of the longest longitudinal optical waves, which may lie higher, or in a gap. Without that field a gap among the optical bands can also close, and a mode in it then isn't listed.", "local_modes": [{"r²SCAN_wavenumber_cm⁻¹": 565, "degeneracy": 2, "split_in_this_cell_into_cm⁻¹": [565, 565], "lies": "98% above the host's phonon bands", "shares_of_its_kinetic_energy": {"Be#1": 0.93, "As#2": 0.02, "As#3": 0.02, "As#4": 0.02}, "by_method_with_64_sites_and_one_k_point_cm⁻¹": {"r²SCAN": 570, "HSE06": 583, "PBEsol": 567, "RPBE": 597}, "methods'_range_as_%_of_their_mean": 5.2}, {"r²SCAN_wavenumber_cm⁻¹": 315, "degeneracy": 1, "lies": "10% above the host's phonon bands", "shares_of_its_kinetic_energy": {"Be#1": 0.89, "As#2": 0.02, "As#3": 0.02, "As#4": 0.02}, "moves_for_a_longest_of_1": {"Be#1": "-0.58 0.58 -0.58", "As#2": "0.04 -0.04 0.00", "As#3": "0.04 0.00 0.04", "As#4": "0.00 -0.04 0.04"}, "changes_of_bonds_with_those_moves": {"Be#1–As#4": 0.15, "Be#1–As#2": 0.15, "Be#1–As#3": 0.15}, "direction_of_Be#1's_move": "0° from a ⟨111⟩ direction", "by_method_with_64_sites_and_one_k_point_cm⁻¹": {"r²SCAN": 316, "HSE06": 328, "PBEsol": 302, "RPBE": 295}, "methods'_range_as_%_of_their_mean": 10.5}], "light_atoms_in_r²SCAN": [{"atom": "Be#1", "neighbours_Å": {"As#4": 2.208, "As#2": 2.208, "As#3": 2.208}, "principal_axes": [{"axis": "0.70 0.71 0.01", "force_constant_eV/Å²": 9.87, "own_wavenumber_cm⁻¹": 546, "quartiles_cm⁻¹": [560, 560, 560]}, {"axis": "-0.42 0.40 0.82", "force_constant_eV/Å²": 9.86, "own_wavenumber_cm⁻¹": 545, "quartiles_cm⁻¹": [560, 560, 560]}, {"axis": "-0.58 0.58 -0.58", "force_constant_eV/Å²": 3.08, "own_wavenumber_cm⁻¹": 305, "quartiles_cm⁻¹": [310, 310, 310]}]}], "bonds_by_method_with_64_sites_and_one_k_point_Å": {"mean from Be#1 to As#4, As#2 and As#3": {"r²SCAN": 2.212, "HSE06": 2.207, "PBEsol": 2.209, "RPBE": 2.193}}, "host_crystal": {"primitive_cell_Å": ["2.8340 -2.8341 0.0000", "-2.8340 0.0000 -2.8340", "2.8340 2.8341 0.0000"], "supercell_matrices": {"64 sites": [[2, 4, 2], [2, 0, 2], [2, 0, -2]]}}, "run_times": ["r²SCAN relaxation, force constants and local modes, in VASP, in the small cell, on a 2×2×2 k-mesh (63 atoms): 2,690 s on 32 vCPUs (Intel Xeon).", "r²SCAN relaxation and displacements, in VASP, in the small cell (63 atoms): 1,159 s on 16 vCPUs (AMD EPYC).", "HSE06 relaxation and displacements, in VASP, in the small cell (63 atoms): 1,360 s on 32 vCPUs (Intel Xeon).", "PBEsol relaxation and displacements, in VASP, in the small cell (63 atoms): 286 s on 16 vCPUs (AMD EPYC).", "RPBE relaxation and displacements, in VASP, in the small cell (63 atoms): 348 s on 16 vCPUs (AMD EPYC).", "r²SCAN single point at another spin, in VASP, in the small cell (63 atoms): 135 s on 32 vCPUs (Intel Xeon)."]}